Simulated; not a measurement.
{"property": "energy of slip along a plane", "host": "AlAs", "host_structure": "zinc-blende", "slip": "slip by 1/2[1 -1 0] on (1 1 1), in the shuffle set", "condition": "10×10²⁰ free holes per cm³", "series": ["The slip by 1/2[1 -1 0] on (1 1 1), in the shuffle set in zinc-blende AlAs, by free carriers"], "definition": "It's the generalised stacking-fault energy: the excess over the perfect crystal, for each unit of area, as the crystal above a plane slips on that below. Its highest value is the unstable fault energy, and isn't a dislocation's Peierls barrier. On the straight path the atoms and the cell relax only along the normal. Its second half mirrors its first. On the free path they also relax sideways, at right angles to the vector. No atom relaxes along the vector, and the plane keeps its smallest cell, so a lower route may exist. The carriers have a uniform background of opposite charge in place of dopants, in the neutral crystal's lattice. The smearing weakens their binding, and a deep level can draw only on the carriers of this short cell.", "method": "r²SCAN, with plane waves and PAW, in a leaning periodic cell of 14 atoms with no vacuum, and one slip plane in its 23 Å. The learned potential PET-MAD mapped 165 shifts, up to 1.4 Å to either side of the straight path, in the unstrained neutral crystal. Its lowest route gave the free path's starts. The plane waves faded out smoothly about a cutoff of 390 eV, with Gaussian smearing of 0.1 eV, and energies are taken to zero width. It was relaxed on 9×9×1 k-points, and its energy is on 20×20×2. The DFT code's search for lower electronic states ran on each final structure, and included magnetic ones. HSE06, PBEsol and LDA repeated the highest points as single points on r²SCAN's structures, at 300, 300 and 300 eV. The structures were scaled by 0.999 for PBEsol and 0.991 for LDA, which brings the pure host to that functional's own volume. HSE06 took the coarser mesh, and its energies add r²SCAN's change from that to the finer one. There is no spin–orbit coupling, and no vibration or temperature. Neighbours are listed out to 3.00 Å, or to 1.22 times the nearest one's distance if that is more.", "known_errors": "The energy of slip hasn't been checked against measurements. Cells half as long again moved six curves' tops by 0.3% on average. A search on a wider grid, with about four times the points, found no lower unbroken path for any of 20 curves drawn at random. The effect of strain or of carriers hasn't been checked against measurements.", "geometry_r2SCAN": {"vector_in_the_printed_cells_ang": [2.008, -3.478, 0.0], "its_length_ang": 4.016, "gap_between_the_atomic_planes_ang": 2.459}, "straight_path": {"highest_energy_mJ_per_m2": {"r2SCAN": 1174, "HSE06": 1144, "PBEsol": 945, "LDA": 982}, "agreement": "The methods agree on the sign. They span 229, or 22% of their mean size.", "its_share_of_the_vector": 0.5, "steepest_slope_r2SCAN_GPa": 9.91, "curve_r2SCAN": {"share_of_the_vector": [0.071, 0.143, 0.214, 0.286, 0.357, 0.429, 0.5], "energy_mJ_per_m2": [36.7, 141, 316, 558, 838, 1078, 1174], "restoring_stress_GPa": [2.4, 4.87, 7.36, 9.4, 9.7, 6.37, 0.0], "expansion_along_the_normal_ang": [0.02, -0.01, -0.04, -0.08, -0.1, -0.11, -0.11], "shortest_distance_across_the_plane_ang": ["Al–As 2.46", "Al–As 2.48", "Al–As 2.52", "Al–As 2.58", "Al–As 2.68", "Al–As 2.82", "Al–As 3.00"]}, "at_the_highest_point_r2SCAN": {"on_the_coarser_mesh_mJ_per_m2": 1202, "nearest_inequivalent_atoms": [{"element": "Al", "height_ang": -4.49, "neighbours_ang": "3 As at 2.450, 1 As at 2.486", "bader_charge_e": 2.1}, {"element": "As", "height_ang": -2.0, "neighbours_ang": "4 Al at 2.484", "bader_charge_e": -1.98}, {"element": "Al", "height_ang": -1.11, "neighbours_ang": "3 As at 2.483, 2 As at 3.000", "bader_charge_e": 1.96}, {"element": "As", "height_ang": 1.11, "neighbours_ang": "3 Al at 2.489, 2 Al at 3.000", "bader_charge_e": -1.92}, {"element": "Al", "height_ang": 2.02, "neighbours_ang": "1 As at 2.448, 3 As at 2.489", "bader_charge_e": 2.06}, {"element": "As", "height_ang": 4.47, "neighbours_ang": "1 Al at 2.448, 3 Al at 2.457", "bader_charge_e": -2.06}], "cell_ang": [[4.016, 0.0, 0.0], [2.008, 3.478, 0.0], [-1.004, -0.58, 22.843]], "atoms_ang": ["As 0.000 0.000 1.289", "Al 2.008 1.159 2.097", "As 2.008 1.159 4.566", "Al 4.016 2.318 5.357", "As 4.016 2.318 7.842", "Al 0.000 0.000 8.732", "As 3.012 1.739 10.961", "Al 5.019 2.898 11.867", "As 5.019 2.898 14.315", "Al 1.004 0.580 15.127", "As 1.004 0.580 17.578", "Al 3.012 1.739 18.400", "As 3.012 1.739 20.853", "Al 5.019 2.898 21.672"]}}, "free_path": {"highest_energy_mJ_per_m2": {"r2SCAN": 1076, "HSE06": 1046, "PBEsol": 845, "LDA": 879}, "agreement": "The methods agree on the sign. They span 231, or 24% of their mean size.", "its_share_of_the_vector": 0.5, "curve_r2SCAN": {"share_of_the_vector": [0.071, 0.143, 0.214, 0.286, 0.357, 0.429, 0.5, 0.571, 0.643, 0.714, 0.786, 0.857, 0.929], "energy_mJ_per_m2": [36.7, 140, 310, 539, 792, 997, 1076, 997, 792, 539, 310, 140, 36.7], "restoring_stress_GPa": [2.4, 4.8, 7.05, 8.68, 8.5, 5.3, 0.0, -5.3, -8.5, -8.68, -7.05, -4.8, -2.4], "expansion_along_the_normal_ang": [0.03, 0.0, -0.04, -0.08, -0.13, -0.16, -0.16, -0.16, -0.13, -0.08, -0.04, 0.0, 0.03], "move_to_the_side_ang": [-0.03, -0.04, -0.1, -0.16, -0.28, -0.39, -0.44, -0.39, -0.28, -0.16, -0.1, -0.04, -0.03], "shortest_distance_across_the_plane_ang": ["Al–As 2.46", "Al–As 2.48", "Al–As 2.52", "Al–As 2.57", "Al–As 2.66", "Al–As 2.80", "Al–As 2.97", "Al–As 2.80", "Al–As 2.66", "Al–As 2.57", "Al–As 2.52", "Al–As 2.48", "Al–As 2.46"]}, "at_the_highest_point_r2SCAN": {"on_the_coarser_mesh_mJ_per_m2": 1102, "nearest_inequivalent_atoms": [{"element": "Al", "height_ang": -4.44, "neighbours_ang": "3 As at 2.452, 1 As at 2.481", "bader_charge_e": 2.1}, {"element": "As", "height_ang": -1.96, "neighbours_ang": "1 Al at 2.434, 1 Al at 2.481, 2 Al at 2.502", "bader_charge_e": -1.99}, {"element": "Al", "height_ang": -1.08, "neighbours_ang": "1 As at 2.434, 2 As at 2.502, 2 As at 2.971", "bader_charge_e": 1.98}, {"element": "As", "height_ang": 1.08, "neighbours_ang": "1 Al at 2.459, 2 Al at 2.513, 2 Al at 2.971", "bader_charge_e": -1.93}, {"element": "Al", "height_ang": 2.0, "neighbours_ang": "1 As at 2.446, 1 As at 2.459, 2 As at 2.513", "bader_charge_e": 2.06}, {"element": "As", "height_ang": 4.45, "neighbours_ang": "1 Al at 2.446, 3 Al at 2.457", "bader_charge_e": -2.06}], "cell_ang": [[4.016, 0.0, 0.0], [2.008, 3.478, 0.0], [-1.384, -0.799, 22.785]], "atoms_ang": ["As 0.099 0.057 1.321", "Al 2.106 1.216 2.133", "As 2.125 1.227 4.599", "Al 4.134 2.387 5.397", "As 4.018 2.320 7.874", "Al -0.040 -0.023 8.754", "As 2.687 1.551 10.918", "Al 4.661 2.691 11.839", "As 4.740 2.737 14.284", "Al 0.723 0.417 15.099", "As 0.722 0.417 17.550", "Al 2.729 1.576 18.373", "As 2.730 1.576 20.826", "Al 4.737 2.735 21.648"]}}, "perfect_crystal_r2SCAN": {"space_group": "F-43m (216)", "unstrained_cell_to_which_the_indices_refer": {"a_ang": 5.679, "b_ang": 5.679, "c_ang": 5.679, "alpha": 90.0, "beta": 90.0, "gamma": 90.0}, "bulk_modulus_at_fixed_shape_and_sites_GPa": 76, "unstrained_gap_eV": 1.81, "atoms": [{"element": "As", "neighbours_ang": "4 Al at 2.459", "bader_charge_e": -2.06}, {"element": "Al", "neighbours_ang": "4 As at 2.459", "bader_charge_e": 2.11}]}, "run_times": ["r²SCAN relaxation of the perfect crystal, in the DFT code (2 atoms): 7 s on 8 vCPUs (AMD EPYC).", "a search of paths of slip on the learned potential PET-MAD (8 atoms): 29 s on 16 vCPUs (AMD EPYC).", "r²SCAN single points of the perfect crystal, in the DFT code (14 atoms): 316 s on 8 vCPUs (Intel Xeon).", "r²SCAN relaxations and single points along a slip, in the DFT code, 3 runs (14 atoms): 188 to 2,511 s each on 16 vCPUs (AMD EPYC 9755, Intel Xeon 6975P-C, Intel Xeon Platinum 8375C).", "HSE06 single points on r²SCAN's structures, in the DFT code (14 atoms): 297 s on 16 vCPUs (Intel Xeon).", "PBEsol search for the perfect crystal's volume, in the DFT code (2 atoms): 4 s on 8 vCPUs (AMD EPYC).", "PBEsol single points on r²SCAN's structures, in the DFT code (14 atoms): 109 s on 16 vCPUs (Intel Xeon).", "LDA search for the perfect crystal's volume, in the DFT code (2 atoms): 10 s on 8 vCPUs (Intel Xeon).", "LDA single points on r²SCAN's structures, in the DFT code (14 atoms): 90 s on 16 vCPUs (Intel Xeon 6975P-C)."]}